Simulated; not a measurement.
{"capacitor": "A film of wurtzite AlN (0001), 8 cation planes thick, at the polar bulk's lattice, between WSi₂(110) electrodes, polarised upwards, with one N vacancy in the outermost layer at the bottom face", "model": "It's a periodic stack at 0 K, which starts as one domain with abrupt, coherent interfaces, though the search may move their outermost anions. One slab of the electrode joins the film's top to the next image's bottom, which shorts the capacitor. The cell's area is 74.9 Å², each plane has 9 of the film's cations, and the electrodes are strained onto it. Unless a change is named, the film starts stoichiometric, in whole bilayers. Polarisation is counted from the flat, layered form's, so it points to the metal-polar face.", "method": "Plane-wave PAW DFT in VASP 6.6.1 at 520 eV, with 2 irreducible k-points, Gaussian smearing of 0.15 eV and no spin. For each face the learned potential PET-MAD proposed structures, from a basin-hopping search of the registry and the outermost atoms' places, at one orientation of the electrode. Where it found several low ones, they were ranked by three DFT steps each, in a film of 6 cation planes whose middle was held as in the bulk. The whole stack's atoms and its third cell vector were then relaxed in r²SCAN+rVV10, with PET-MAD proposing the steps. Every other method is a single point on that structure. In that relaxed stack PET-MAD tried 9 anions to take. After three DFT steps its best starts had 0.00 eV, 0.02 eV and 0.00 eV (from the unrelaxed site) over the one that was relaxed in r²SCAN+rVV10, as a neutral cell. The defect repeats every 75 Å² (1.3×10¹⁴ cm⁻²), with its nearest image 9.3 Å away. A defect can trade electrons with the electrodes, and a charged one is then a sheet of charge, which can cost more than a dilute one would. The N goes to N₂ at 0 K, with no zero-point energy or correction of the molecule's binding. Where atoms took each other's sites, the defect is given where it ended. The emptied site is carried with the cation planes beside it. The bands' shifts are those of the electrostatic potential at the cations. A barrier is the distance from the Fermi level to the film's band edge, extrapolated to its outermost cations along the straight line of the electrostatic potential at its middle's atoms, whose slope is the field. In a polar (001) fluorite that line is fitted with a tail from each face, which falls to 31% a plane, so its field is the one that the middle would have without the faces' distortions. r²SCAN+rVV10's edges are those of a crystal that repeats the film's middle, on a Γ-centred mesh and without spin–orbit coupling. A layer's offset is null where it lacks a fifth or more of the bulk's anions.", "known_errors": "These energies have no measured values to be checked against. Faces of nearly the same energy can have very different barriers, and the search can miss a lower one. Between HfO₂, Hf₀.₅Zr₀.₅O₂ and ZrO₂ on one electrode, beyond the usual shift between those films, 30% of the barriers differed by over 0.25 eV (14% of their mean), and the worst by 2.5 eV, which can reverse the change on switching. So such a difference may come from the face that was found, and not from the film or electrode.", "numerical_checks": "The relaxation took 6 DFT points, and left a largest force of 0.030 eV/Å. A single point with spin ended with no moment over 0.05 µB.", "the_film's_bulk": {"lattice": "stress-free", "atoms_in_its_cell": 4, "that_cell's_r²SCAN+rVV10_edges_A": [3.101, 3.101, 4.968], "angles_deg": [90.0, 90.0, 120.0], "gaps_eV": {"r²SCAN+rVV10": 4.93, "PBEsol": 4.22, "LDA": 4.32, "RPBE": 4.34, "TASK": 6.01, "HSE06": 5.67}, "the_polar_phase's_r²SCAN+rVV10_polarisation_across_the_film_uC_per_cm2": 135.2, "its_PBEsol_optical_permittivity": 4.7}, "the_electrodes": {"crystal": "tetragonal WSi₂", "face": "WSi₂(110)", "r²SCAN+rVV10_bulk_a_b_c_A": [3.205, 3.205, 7.793], "principal_strains_to_fit_the_film_percent": [3.4, 2.6], "atomic_planes": 5, "atoms_in_its_first_plane": {"W": 4, "Si": 8}}, "energy_to_make_it_eV": {"r²SCAN+rVV10": 3.42, "PBEsol": 3.01, "LDA": 3.41, "RPBE": 2.58, "the_methods_agree_in_sign": "yes", "PBEsol_on_a_finer_k-mesh": 2.95}, "without_the_defect": {"outcome": "It stays polar, with 101% of the bulk's polarisation across its middle.", "r²SCAN+rVV10_barriers_at_the_bottom_and_top_eV": {"for_electrons": [2.69, 3.01], "for_holes": [2.25, 1.93]}, "r²SCAN+rVV10_upward_field_MV_per_cm": 1.8}, "r²SCAN+rVV10_surroundings": {"the_emptied_site": {"height_above_the_bottom_cation_plane_A": -0.34, "its_nearest_atoms_before_A": "Si 1.77; Al 1.87; Al 1.88; Al 1.88; Al 2.83; N 2.88; N 2.93; N 2.93", "and_after_A": "Si 1.34; Al 1.91; Al 1.92; Al 1.93; N 2.81; Al 2.83; N 2.87; N 2.87"}, "electrons_that_the_electrode's_own_atoms_gain_at_the_bottom_and_top_by_Bader": [1.94, 0.02], "cation_planes_from_the_bottom": {"height_A": [0.0, 2.49, 4.98, 7.46, 9.95, 12.44, 14.93, 17.45], "cations'_offset_above_their_layer's_anions_A": [0.56, 0.59, 0.6, 0.6, 0.6, 0.6, 0.6, 0.63], "that_offset_in_the_bulk_A": [0.59, 0.59, 0.59, 0.59, 0.59, 0.59, 0.59, 0.59], "states_at_the_Fermi_level_per_eV_and_cation": [0.009, 0.00054, 5.7e-05, 9.9e-06, 3.2e-05, 0.00044, 0.0046, 0.016], "cations'_mean_Bader_charge_e": [2.36, 2.4, 2.4, 2.4, 2.4, 2.4, 2.4, 2.26], "that_offset_without_the_defect_A": [0.57, 0.59, 0.59, 0.59, 0.59, 0.59, 0.59, 0.62], "the_defect's_shift_of_the_bands_against_the_Fermi_level_eV": [-0.21, -0.22, -0.18, -0.15, -0.11, -0.08, -0.04, -0.01]}}, "r²SCAN+rVV10_structure": {"formula": "Al72N71W20Si40", "cell_A": [[9.302, 0.0, 0.0], [-4.651, 8.056, 0.0], [-0.319, 0.467, 31.664]], "only_these_atoms_are_printed": "those within 4.5 Å of the defect", "the_emptied_site_x_y_z_A": [0.0, 3.53, -0.34], "atoms_x_y_z_A": "Si 0.25 5.05 -3.05; W 2.35 3.46 -2.80; W 6.79 3.40 -2.78; Si -2.36 6.10 -2.70; Si 2.10 6.35 -2.35; Si 1.35 1.11 -2.29; Si 7.85 1.14 -2.19; Si -0.06 3.32 -1.65; N -1.52 6.33 -0.75; N 3.12 3.58 -0.57; N 6.23 3.58 -0.54; N 1.67 6.26 -0.53; N 1.58 0.89 -0.47; N 7.72 0.88 -0.39; Al 0.03 5.42 -0.12; Al -3.09 5.38 -0.08; Al 3.21 5.35 0.02; Al 1.67 2.66 0.05; Al -4.64 8.04 0.07; Al 7.65 2.65 0.11; N 0.02 5.36 1.80; N -3.07 5.38 1.85; N 1.56 2.69 1.91; N 3.15 5.35 1.92; N -1.52 2.69 1.95; N 0.02 0.00 1.96; Al 6.20 3.59 2.46; Al -1.52 6.25 2.47; Al 1.58 6.24 2.47; Al 3.14 3.57 2.48; Al 0.02 3.59 2.50; Al 1.57 0.89 2.51; Al 7.77 0.88 2.52"}, "notes_on_the_results": {"doubts": ["In this stack, the bottom electrode's plane 1, counted from the film, rearranged, with atoms 0.7 Å (rms) from its crystal's sites.", "In the capacitor that it's compared with, the bottom electrode's plane 1, counted from the film, rearranged, with atoms 0.7 Å (rms) from its crystal's sites."]}, "run_times": ["r²SCAN+rVV10 relaxation of the film's bulk crystal in VASP (4 atoms): 126 s on 32 vCPUs (AMD EPYC).", "r²SCAN+rVV10, PBEsol, LDA, RPBE, TASK band edges of the film's bulk crystal in VASP (4 atoms): 22 s on 32 vCPUs (AMD EPYC).", "HSE06 band edges of the film's bulk crystal in VASP (4 atoms): 49 s on 32 vCPUs (AMD EPYC).", "r²SCAN+rVV10 Berry phases and PBEsol optical permittivity of the film's bulk crystal in VASP (4 atoms): 206 s on 32 vCPUs (Intel Xeon).", "r²SCAN+rVV10 relaxation of an electrode's bulk crystal in VASP (6 atoms): 1,018 s on 16 vCPUs (AMD EPYC).", "r²SCAN+rVV10 relaxation and single points of a molecule in VASP (2 atoms): 178 s on 16 vCPUs (AMD EPYC).", "search for an interface's structure with the learned potential PET-MAD, 2 runs (132 atoms): 613 to 901 s each on 32 vCPUs (AMD EPYC, Intel Xeon).", "first relaxation of a capacitor with the learned potential PET-MAD, 5 runs (168 to 204 atoms): 23 to 46 s each on 8 vCPUs (AMD EPYC, Intel Xeon).", "r²SCAN+rVV10 relaxation of a capacitor in VASP, with steps from PET-MAD, 10 runs (168 to 204 atoms): 858 to 3,271 s each on 32 vCPUs (AMD EPYC, Intel Xeon).", "search for a defect's site with the learned potential PET-MAD, 2 runs (204 atoms): 69 to 80 s each on 32 vCPUs (Intel Xeon).", "r²SCAN+rVV10 single point of a capacitor in VASP, with Bader charges by critic2, 2 runs (203 to 204 atoms): 621 to 885 s each on 32 vCPUs (AMD EPYC, Intel Xeon).", "PBEsol, LDA, RPBE single points of a capacitor in VASP, 2 runs (203 to 204 atoms): 598 to 638 s each on 32 vCPUs (AMD EPYC, Intel Xeon).", "PBEsol single point of a capacitor in VASP, 2 runs (203 to 204 atoms): 703 to 728 s each on 32 vCPUs (AMD EPYC).", "r²SCAN+rVV10 single point of a capacitor with spin in VASP, 2 runs (203 to 204 atoms): 1,235 to 1,526 s each on 32 vCPUs (AMD EPYC, Intel Xeon).", "TASK single point of a capacitor in VASP (204 atoms): 619 s on 32 vCPUs (AMD EPYC).", "r²SCAN+rVV10 band edges and Berry phase of a crystal that repeats the film's middle in VASP (4 atoms): 45 s on 32 vCPUs (AMD EPYC)."]}